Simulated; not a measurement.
{"material": "P-6m2 WC(11-20) on Pnma Ca₂Sn(100)", "family": "metals on semiconductors and insulators", "design": {"substrate": "Ca2Sn", "film": "WC", "fit": 1}, "method": "One abrupt interface between two stoichiometric slabs in vacuum, at 0 K, with the film strained to the substrate. Each crystal was relaxed beforehand in r²SCAN+rVV10 in VASP. The learned potential PET-MAD ranked its faces and endings, and with D3 chose the arrangement, and but for a ferromagnet set the film's thinning and inner displacements and each slab's far face, which DFT holds as they are. r²SCAN+rVV10 in our DFT code (PAW, 480 eV, dipole correction) relaxed up to 6 Å on each side of the interface, and the same atoms of each slab alone, for up to three pairs of endings. The values are those of the pair with the highest work of separation less what its two cuts cost in the potential. Band edges are those of the unstrained bulk crystals in HSE06, plus any spin–orbit shift from r²SCAN in VASP, lined up by the atoms' potentials in each slab's middle, and followed to the interface along any field there.", "check_against_measurements": {"summary": "The barriers were compared with published measurements on 249 pairs, whatever face was measured and with a pair's two barriers related by its measured gap, and were 0.45 eV off for electrons and 0.53 for holes (root mean square), with the largest misses on wide gaps. Their differences between two substrates under one metal beat predicting none, though for electrons only narrowly without the gaps of over 5 eV, but those between two metals on one substrate didn't: they were 0.44 eV off against 0.38, though 70% of those measured at 0.2 eV or more had the right sign. The works were compared with those of 62 pairs, mostly from liquid drops on ceramics or glass and then raised by 28% (the median by which the solid metals' calculated surface energies exceed their liquids' measured surface tensions), and were 0.76 J/m² too high on average, most of all on nitrides, SiC and diamond, and their differences were worse than predicting none (1.04 against 0.54 J/m²). The dipole is unchecked. Where two metals' barriers were calculated to differ by 0.65 eV or more, the measured difference was typically a third of that, so a ranking of metals is the calculation's, and may not hold in real contacts. The 25 electron barriers that were calculated at 0.6 eV or less, with 1.5 eV or more for holes, were 0.5 eV too low on average. About a fifth of the library was added after this comparison: most of its magnets, ordered alloys and semimetals, every crystal of over 24 atoms, and those with Pr, Nd or a noble gas. Eleven electron barriers with those metals, seven of them Cr's, were then 0.77 eV off, or 0.43 without Cr on BN, which was 2.2 eV too low. Three more were stopped unfinished.", "properties": {"electron barrier": {"bar": "missed, with an error in a change of substrate of 0.63 eV, against a bar of 0.40 and 1.31 for predicting no change", "least_change_taken_as_resolved": "0.65 eV"}, "hole barrier": {"bar": "missed, with an error in a change of substrate of 0.80 eV, against a bar of 0.40 and 1.71 for predicting no change", "least_change_taken_as_resolved": "0.8 eV"}}, "failed": {"a barrier's change between two metals on one substrate": "an error of 0.44 eV, against a bar of 0.40 and 0.38 for predicting no change", "work of separation": "an error in a change of 1.04 J/m², against a bar of 0.45 and 0.54 for predicting no change"}}, "known_limit": "Against measurements of liquid metals on crystals with a gap, this method's works of separation did worse than predicting no change. They are those of ideal, clean faces, and can be many times the measured ones, above all on diamond, SiC and nitrides.", "warnings": ["Nothing tests whether the two crystals would react, or whether this interface could be grown. Other faces, endings or oxygen contents can give very different values."], "substrate": {"formula": "Ca2Sn", "space_group": "Pnma", "lattice_lengths_A": [7.907, 5.04, 9.531], "face": "(100)", "cells_in_the_ending": 1, "outer_planes_before_relaxing": "Ca, Ca at 1.1 Å, Sn₂ at 1.8 Å, Ca at 2.5 Å", "hse06_gap_eV": 0.38, "spin_orbit_coupling_included": true, "bare_ionisation_energy_eV": 2.44, "bare_electron_affinity_eV": 2.06}, "film": {"formula": "WC", "space_group": "P-6m2", "lattice_lengths_A": [2.905, 2.905, 2.833], "face": "(11-20)", "cells_in_the_ending": 1, "outer_planes_before_relaxing": "WC, WC at 1.5 Å, WC at 2.9 Å", "bare_work_function_eV": 4.82}, "fit": "7 cells of WC(11-20) on 2 of Ca₂Sn(100), with [1-100] along [010], in 96.1 Å² and 184 atoms; the film is strained by +0.2% and −3.9% in the plane and +1.1% along its normal", "values": {"electron_barrier_eV": 0.28, "hole_barrier_eV": 0.1, "work_of_separation_J_per_m2": 2.25, "shortest_distance_across_A": 2.34, "interface_dipole_eV": 2.48}, "standard_errors": {}, "definitions": {"electron_barrier_eV": "The substrate's conduction edge less the Fermi level.", "hole_barrier_eV": "The Fermi level less the substrate's valence edge.", "work_of_separation_J_per_m2": "The energy to part the interface into two relaxed slabs, with the film still strained.", "shortest_distance_across_A": "The shortest distance between an atom of the substrate and one of the film.", "interface_dipole_eV": "How far joining raises the film's levels against the substrate's, from where a common vacuum level puts them."}, "search": ["the learned potential PET-MAD, with D3's dispersion, relaxed 32 placings, and has a work of separation of 2.50 J/m² for this one", "Ca₂Sn ends, before relaxing and in one cell of its face, in Ca, Ca at 1.1 Å, Sn₂ at 1.8 Å, Ca at 2.5 Å", "WC ends, before relaxing and in one cell of its face, in WC, WC at 1.5 Å, WC at 2.9 Å"], "other_endings": [], "bonding": "shortest distance across 2.34 Å (C–Ca, the film's atom first); contacts within 1.17 times their covalent radii and 0.7 Å of both atoms' shortest: C–Ca 6.2 per nm² at 2.34–2.62 Å, W–Sn 6.2 per nm² at 2.98–3.44 Å, W–Ca 8.3 per nm² at 2.99–3.88 Å", "structure": {"cell_A": [[5.04, 0.0, 0.0], [0.0, 19.063, 0.0], [0.0, 0.0, 48.0]], "symbols": "Ca Ca Sn Sn Ca Ca Ca Ca Sn Sn Ca Ca Ca Ca Sn Sn Ca Ca Ca Ca Sn Sn Ca Ca Ca Ca Sn Sn Ca Ca Ca Ca Sn Sn Ca Ca Ca Ca Sn Sn Ca Ca Ca Ca Sn Sn Ca Ca Ca Ca Sn Sn Ca Ca Ca Ca Sn Sn Ca Ca Ca Ca Sn Sn Ca Ca Ca Ca Sn Sn Ca Ca W C W C W C W C W C W C W C W C W C W C W C W C W C W C W C W C W C W C W C W C W C W C W C W C W C W C W C W C W C W C W C W C W C W C W C W C W C W C W C W C W C W C W C W C W C W C W C W C W C W C W C W C W C W C W C W C", "substrate_atoms": 72, "positions_from_the_learned_potential_A": [[1.26, 7.79, 6.91], [1.26, 4.0, 7.4], [3.78, 5.95, 8.05], [1.26, 1.11, 8.46], [3.78, 9.01, 9.15], [3.79, 3.03, 10.04], [1.26, 6.54, 10.5], [1.26, 0.69, 11.6], [3.78, 8.49, 12.31], [1.26, 3.72, 12.31], [3.78, 5.44, 13.04], [3.78, 1.75, 14.11], [1.26, 7.78, 14.46], [1.26, 4.09, 15.53], [3.78, 5.81, 16.26], [1.26, 1.04, 16.27], [3.78, 8.85, 17.0], [3.78, 3.01, 18.06], [1.26, 6.52, 18.42], [1.26, 0.68, 19.48], [3.78, 8.49, 20.21], [1.26, 3.72, 20.22], [3.78, 5.44, 20.95], [3.78, 1.75, 22.01], [1.26, 7.78, 22.37], [1.26, 4.09, 23.43], [3.78, 5.81, 24.17], [1.26, 1.04, 24.17], [3.77, 8.84, 24.7], [3.82, 3.14, 25.83], [1.3, 6.48, 26.35], [1.17, 0.8, 27.39], [3.66, 8.3, 27.69], [1.52, 3.89, 28.18], [3.99, 5.7, 29.11], [3.86, 1.98, 29.22], [1.26, 17.32, 6.91], [1.26, 13.53, 7.4], [3.78, 15.48, 8.05], [1.26, 10.64, 8.46], [3.78, 18.54, 9.15], [3.79, 12.56, 10.04], [1.26, 16.07, 10.5], [1.26, 10.22, 11.6], [3.78, 18.02, 12.31], [1.26, 13.26, 12.31], [3.78, 14.97, 13.04], [3.78, 11.28, 14.11], [1.26, 17.31, 14.46], [1.26, 13.62, 15.53], [3.78, 15.34, 16.26], [1.26, 10.57, 16.27], [3.78, 18.39, 17.0], [3.78, 12.55, 18.06], [1.26, 16.05, 18.42], [1.26, 10.21, 19.48], [3.78, 18.02, 20.21], [1.26, 13.26, 20.22], [3.78, 14.97, 20.95], [3.78, 11.28, 22.01], [1.26, 17.31, 22.37], [1.26, 13.62, 23.43], [3.78, 15.34, 24.17], [1.26, 10.57, 24.17], [3.72, 18.36, 25.22], [3.84, 12.33, 25.85], [1.36, 15.74, 26.46], [1.22, 9.87, 27.36], [2.92, 17.75, 28.61], [1.51, 12.86, 28.17], [3.98, 14.76, 29.06], [3.92, 11.06, 29.23], [4.11, 0.15, 41.09], [2.62, 1.51, 41.02], [1.68, 0.15, 39.74], [5.04, 1.51, 39.72], [4.2, 0.15, 38.24], [2.5, 1.51, 38.23], [1.67, 0.15, 36.77], [5.02, 1.51, 36.78], [4.19, 0.15, 35.3], [2.51, 1.51, 35.3], [1.68, 0.15, 33.83], [5.03, 1.5, 33.84], [4.21, 0.14, 32.35], [2.51, 1.5, 32.35], [1.62, 0.14, 30.94], [0.11, 1.48, 31.08], [4.11, 2.87, 41.09], [2.62, 4.23, 41.02], [1.68, 2.87, 39.74], [5.04, 4.23, 39.72], [4.2, 2.87, 38.24], [2.5, 4.23, 38.23], [1.67, 2.87, 36.77], [5.02, 4.23, 36.78], [4.19, 2.87, 35.3], [2.5, 4.23, 35.29], [1.67, 2.87, 33.84], [5.02, 4.23, 33.84], [4.18, 2.87, 32.35], [2.49, 4.22, 32.35], [1.56, 2.87, 30.96], [5.02, 4.21, 31.0], [4.11, 5.59, 41.09], [2.62, 6.95, 41.02], [1.68, 5.6, 39.74], [5.04, 6.95, 39.72], [4.2, 5.59, 38.24], [2.5, 6.95, 38.23], [1.67, 5.59, 36.77], [5.02, 6.95, 36.78], [4.19, 5.6, 35.29], [2.5, 6.96, 35.29], [1.67, 5.6, 33.82], [5.02, 6.96, 33.82], [4.17, 5.59, 32.33], [2.5, 6.95, 32.32], [1.54, 5.57, 30.98], [0.08, 6.96, 31.0], [4.11, 8.32, 41.09], [2.62, 9.68, 41.02], [1.68, 8.32, 39.74], [5.04, 9.68, 39.72], [4.2, 8.32, 38.24], [2.5, 9.68, 38.23], [1.67, 8.32, 36.77], [5.02, 9.68, 36.78], [4.19, 8.32, 35.29], [2.5, 9.67, 35.29], [1.67, 8.32, 33.8], [5.02, 9.67, 33.83], [4.19, 8.32, 32.31], [2.5, 9.68, 32.32], [1.61, 8.32, 30.89], [0.07, 9.68, 31.0], [4.11, 11.04, 41.09], [2.62, 12.4, 41.02], [1.68, 11.04, 39.74], [5.04, 12.4, 39.72], [4.2, 11.04, 38.24], [2.5, 12.4, 38.23], [1.67, 11.04, 36.77], [5.02, 12.4, 36.78], [4.19, 11.04, 35.3], [2.5, 12.4, 35.3], [1.67, 11.04, 33.83], [5.02, 12.4, 33.84], [4.18, 11.04, 32.35], [2.5, 12.41, 32.36], [1.54, 11.06, 30.98], [0.0, 12.42, 31.02], [4.11, 13.76, 41.09], [2.62, 15.12, 41.02], [1.68, 13.76, 39.74], [5.04, 15.12, 39.72], [4.2, 13.76, 38.24], [2.5, 15.12, 38.23], [1.67, 13.76, 36.77], [5.02, 15.12, 36.78], [4.19, 13.76, 35.3], [2.51, 15.13, 35.3], [1.68, 13.77, 33.84], [5.03, 15.13, 33.84], [4.19, 13.77, 32.34], [2.52, 15.13, 32.35], [1.58, 13.77, 30.97], [0.12, 15.15, 31.06], [4.11, 16.49, 41.09], [2.62, 17.85, 41.02], [1.68, 16.49, 39.74], [5.04, 17.85, 39.72], [4.2, 16.49, 38.24], [2.5, 17.85, 38.23], [1.67, 16.49, 36.77], [5.02, 17.85, 36.78], [4.19, 16.49, 35.3], [2.51, 17.85, 35.3], [1.68, 16.49, 33.83], [5.04, 17.85, 33.84], [4.22, 16.49, 32.34], [2.53, 17.84, 32.35], [1.63, 16.49, 30.94], [0.09, 17.85, 31.01]], "relaxed_positions_A": [[1.26, 7.79, 6.91], [1.26, 4.0, 7.4], [3.78, 5.95, 8.05], [1.26, 1.11, 8.46], [3.78, 9.01, 9.15], [3.79, 3.03, 10.04], [1.26, 6.54, 10.5], [1.26, 0.69, 11.6], [3.78, 8.49, 12.31], [1.26, 3.72, 12.31], [3.78, 5.44, 13.04], [3.78, 1.75, 14.11], [1.26, 7.78, 14.46], [1.26, 4.09, 15.53], [3.78, 5.81, 16.26], [1.26, 1.04, 16.27], [3.78, 8.85, 17.0], [3.78, 3.01, 18.06], [1.26, 6.52, 18.42], [1.26, 0.68, 19.48], [3.78, 8.49, 20.21], [1.26, 3.72, 20.22], [3.78, 5.44, 20.95], [3.78, 1.75, 22.01], [1.26, 7.78, 22.37], [1.26, 4.09, 23.43], [3.78, 5.81, 24.17], [1.26, 1.04, 24.17], [3.75, 8.83, 24.85], [3.83, 3.09, 25.84], [1.32, 6.46, 26.38], [1.16, 0.63, 27.5], [3.6, 8.29, 27.91], [1.5, 3.79, 28.11], [4.05, 5.58, 29.06], [3.87, 2.02, 29.22], [1.26, 17.32, 6.91], [1.26, 13.53, 7.4], [3.78, 15.48, 8.05], [1.26, 10.64, 8.46], [3.78, 18.54, 9.15], [3.79, 12.56, 10.04], [1.26, 16.07, 10.5], [1.26, 10.22, 11.6], [3.78, 18.02, 12.31], [1.26, 13.26, 12.31], [3.78, 14.97, 13.04], [3.78, 11.28, 14.11], [1.26, 17.31, 14.46], [1.26, 13.62, 15.53], [3.78, 15.34, 16.26], [1.26, 10.57, 16.27], [3.78, 18.39, 17.0], [3.78, 12.55, 18.06], [1.26, 16.05, 18.42], [1.26, 10.21, 19.48], [3.78, 18.02, 20.21], [1.26, 13.26, 20.22], [3.78, 14.97, 20.95], [3.78, 11.28, 22.01], [1.26, 17.31, 22.37], [1.26, 13.62, 23.43], [3.78, 15.34, 24.17], [1.26, 10.57, 24.17], [3.73, 18.35, 25.22], [3.85, 12.41, 25.85], [1.4, 15.79, 26.46], [1.21, 9.91, 27.37], [3.24, 17.82, 28.63], [1.5, 12.91, 28.1], [3.97, 14.79, 29.03], [3.96, 11.18, 29.2], [4.08, 0.14, 41.07], [2.6, 1.5, 41.01], [1.66, 0.14, 39.73], [5.01, 1.5, 39.71], [4.17, 0.14, 38.23], [2.48, 1.5, 38.22], [1.65, 0.14, 36.76], [5.0, 1.5, 36.76], [4.17, 0.14, 35.3], [2.49, 1.5, 35.31], [1.66, 0.14, 33.84], [5.01, 1.5, 33.84], [4.19, 0.14, 32.35], [2.5, 1.5, 32.39], [1.65, 0.14, 30.95], [0.13, 1.47, 31.09], [4.08, 2.86, 41.07], [2.6, 4.22, 41.01], [1.66, 2.86, 39.73], [5.01, 4.22, 39.71], [4.17, 2.86, 38.23], [2.48, 4.22, 38.22], [1.65, 2.86, 36.76], [5.0, 4.22, 36.76], [4.17, 2.86, 35.3], [2.49, 4.23, 35.31], [1.65, 2.86, 33.86], [5.0, 4.23, 33.84], [4.17, 2.86, 32.37], [2.48, 4.22, 32.39], [1.58, 2.86, 30.97], [5.04, 4.2, 31.01], [4.08, 5.59, 41.07], [2.6, 6.94, 41.01], [1.66, 5.59, 39.73], [5.01, 6.94, 39.71], [4.17, 5.59, 38.23], [2.48, 6.95, 38.22], [1.65, 5.59, 36.76], [5.0, 6.95, 36.76], [4.16, 5.59, 35.29], [2.49, 6.95, 35.3], [1.65, 5.59, 33.84], [5.0, 6.95, 33.82], [4.16, 5.59, 32.34], [2.49, 6.95, 32.35], [1.58, 5.57, 30.98], [0.11, 6.95, 31.0], [4.08, 8.31, 41.07], [2.6, 9.67, 41.01], [1.66, 8.31, 39.73], [5.01, 9.67, 39.71], [4.17, 8.31, 38.23], [2.48, 9.67, 38.22], [1.65, 8.31, 36.76], [5.0, 9.67, 36.76], [4.17, 8.31, 35.29], [2.49, 9.67, 35.3], [1.65, 8.31, 33.82], [5.0, 9.66, 33.82], [4.18, 8.31, 32.31], [2.49, 9.66, 32.35], [1.65, 8.31, 30.87], [0.1, 9.67, 31.0], [4.08, 11.03, 41.07], [2.6, 12.39, 41.01], [1.66, 11.03, 39.73], [5.01, 12.39, 39.71], [4.17, 11.03, 38.23], [2.48, 12.39, 38.22], [1.65, 11.03, 36.76], [5.0, 12.39, 36.76], [4.16, 11.03, 35.3], [2.49, 12.39, 35.31], [1.65, 11.03, 33.84], [5.0, 12.39, 33.84], [4.17, 11.03, 32.36], [2.48, 12.4, 32.39], [1.57, 11.05, 30.99], [0.03, 12.43, 31.04], [4.08, 13.76, 41.07], [2.6, 15.11, 41.01], [1.66, 13.76, 39.73], [5.01, 15.11, 39.71], [4.17, 13.76, 38.23], [2.48, 15.12, 38.22], [1.65, 13.76, 36.76], [5.0, 15.12, 36.76], [4.17, 13.76, 35.3], [2.49, 15.12, 35.31], [1.65, 13.76, 33.85], [5.01, 15.12, 33.84], [4.17, 13.76, 32.35], [2.5, 15.12, 32.38], [1.6, 13.76, 30.95], [0.13, 15.14, 31.07], [4.08, 16.48, 41.07], [2.6, 17.84, 41.01], [1.66, 16.48, 39.73], [5.01, 17.84, 39.71], [4.17, 16.48, 38.23], [2.48, 17.84, 38.22], [1.65, 16.48, 36.76], [5.0, 17.84, 36.76], [4.17, 16.48, 35.3], [2.49, 17.84, 35.3], [1.66, 16.48, 33.84], [5.02, 17.84, 33.83], [4.2, 16.48, 32.34], [2.52, 17.84, 32.36], [1.65, 16.48, 30.95], [0.11, 17.84, 31.0]], "largest_force_eV_per_A": 0.077}, "run_times": ["structure search with the learned potential PET-MAD and D3 (184 atoms): 299 s on 16 vCPUs (AMD EPYC).", "r²SCAN+rVV10 potentials and edges of a bulk crystal in our DFT code (12 atoms): 7 s on 16 vCPUs (AMD EPYC).", "HSE06 band edges of a bulk crystal in our DFT code (12 atoms): 13 s on 16 vCPUs (AMD EPYC).", "r²SCAN+rVV10 relaxation of a slab in our DFT code, 3 runs (72 to 184 atoms): 76 to 854 s each on 16 vCPUs (AMD EPYC, Intel Xeon).", "r²SCAN+rVV10 single point of a slab in our DFT code (184 atoms): 222 s on 60 vCPUs (AMD EPYC).", "r²SCAN+rVV10 single point of a slab in our DFT code, 2 runs (72 to 112 atoms): 69 to 122 s each on 16 vCPUs (AMD EPYC)."]}